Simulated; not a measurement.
{"property": "how strain changes a point defect's energies", "host": "zircon-type HfSiO4", "formula": "HfSiO4", "defect": "Sb on a site of Hf", "symbol": "Sb_Hf", "method": "Plane-wave PAW DFT, in a supercell of 180 sites with one k-point away from Γ, Gaussian smearing of 0.01 eV and no symmetry, at 0 K and without vibrations, dispersion or spin–orbit coupling. Each charge starts from its own lowest site, structure and spin, which a search of many sites, rebonded shapes and random moves had found in r²SCAN and HSE06, without strain. HSE06 relaxed the atoms to 0.005 eV/Å without strain, and to 0.01 at each strain of the series. DD-r²SCAN and r²SCAN each moved the atoms again, without strain. Each method has its own lattice and elastic constants, and its cutoff's middle is 510 eV in HSE06, 570 eV in DD-r²SCAN and 570 eV in r²SCAN. DD-r²SCAN is a dielectric-dependent global hybrid on r²SCAN, whose 26.9% of exact exchange is the inverse of r²SCAN's optical permittivity. Each relaxed cell was searched for lower electronic states. A strained one starts from the unstrained structure and magnetic order, so another form may come lower under strain. Dipoles come from the stress less the perfect supercell's, averaged over the defect's own symmetry. Charged formation energies have Kumagai and Oba's correction, with r²SCAN's static permittivity and its slope in the strain. Their dipoles take the band edge's own slope, in place of the program's estimated offset.", "known_error": "Against measurements, and as a share of their mean size, HSE06 missed the volumes of 12 dopants in Si, Ge, GaAs and diamond by 20% on average, the pressure shifts of 16 levels in Si, Ge, GaAs and InP by 19%, and the traceless dipoles of 6 defects in Si and diamond by 26%, with every clear sign right. Most of those levels' shifts are largely the band's own. No other host was checked, and so no oxide or nitride.", "definitions": "Strain and stress are positive in tension. The conventional cell's a lies along x and its b in the plane of x and y, and tensors are listed as xx, yy, zz, yz, xz and xy. The elastic dipole is minus the formation energy's slope in the strain, with the atoms' chemical potentials fixed. The relaxation volume is that energy's slope in the pressure, where 1 Å³ is 6.24 meV/GPa. It's the crystal's change of volume at a fixed number of sites. An atom's listed neighbours are only its nearest, and may leave out bonds that are over about a tenth longer. A charged defect's values depend on where its electrons go, and have the Fermi level tied to the valence band's top unless they name the conduction band. Where a strain splits either edge, dipoles and slopes take its mean, while the series takes the highest valence state and the lowest conduction one. Under biaxial strain the crystal is a film on the named plane with a free face, and under uniaxial stress a bar along the named direction with free sides, both by linear elasticity. The values hold only for the printed form and its copies under the host's symmetry. Any form on an unlike site or along an unlike bond wasn't strained, though it can lie close in energy and have slopes of the other sign.", "notes": ["By the search it can also take the charge -5, at which it wasn't strained."], "host_crystal": {"space_group": "I4_1/amd", "a_b_c_Å": {"HSE06": [6.591, 6.591, 5.958], "DD-r²SCAN": [6.552, 6.552, 5.937], "r²SCAN": [6.581, 6.581, 5.971]}, "volume_per_atom_Å3": {"HSE06": 10.78, "DD-r²SCAN": 10.62, "r²SCAN": 10.78}, "bulk_modulus_GPa": {"HSE06": 231, "DD-r²SCAN": 248, "r²SCAN": 235}, "elastic_constants_in_HSE06_GPa": {"C11": 438, "C12": 66, "C13": 155, "C33": 507, "C44": 116, "C66": 53}, "band_gap_eV": {"HSE06": 7.24, "DD-r²SCAN": 8.67, "r²SCAN": 5.99}, "gap_under_pressure_meV_per_GPa": {"HSE06": 24.6, "DD-r²SCAN": 24.3, "r²SCAN": 24.8}, "dipole_to_add_per_unit_charge_for_the_conduction_band_in_HSE06_eV": [5.8, 5.8, 5.3, 0.0, 0.0, 0.0]}, "states": [{"charge": 1, "net_spin_μB": 0, "structure_in_HSE06": {"point_group_within_0.1_Å": "-42m", "in_words": "One Sb has 4 O at 2.04 Å and 4 O at 2.21 Å, and lies on a site of Hf, which in the perfect crystal has 8 neighbours at a mean 2.19 Å.", "nearest_atoms_Å": ["Sb 0.00 0.00 0.00", "O 0.00 2.00 -0.40", "O 2.00 0.00 0.40", "O -2.00 0.00 0.40", "O 0.00 -2.00 -0.40", "O 0.00 -1.19 1.86", "O 1.19 0.00 -1.86", "O 0.00 1.19 1.86", "O -1.19 0.00 -1.86"]}, "Bader_charges_and_volumes_in_HSE06": "Sb +3.17 e and 8.6 Å³; the perfect host's Hf +2.85 e and 9.4 Å³; the perfect host's O -1.54 e and 13.1 Å³; the perfect host's Si +3.30 e and 2.8 Å³", "elastic_dipole_eV": {"HSE06": [-7.5, -7.5, -4.1, 0.0, 0.0, 0.0], "DD-r²SCAN": [-8.9, -8.9, -5.1, 0.0, 0.0, 0.0], "r²SCAN": [-6.7, -6.7, -3.2, 0.0, 0.0, 0.0]}, "relaxation_volume_Å3": {"HSE06": -4.7, "DD-r²SCAN": -5.2, "r²SCAN": -4.0}, "relaxation_volume_with_the_Fermi_level_at_the_conduction_band_Å3": {"HSE06": -0.7, "DD-r²SCAN": -1.3, "r²SCAN": 0.0}, "slopes_of_the_formation_energy": {"meV_per_%_of_biaxial_strain": {"(0 0 1)": {"HSE06": 124, "DD-r²SCAN": 147, "r²SCAN": 113}}, "meV_per_%_of_strain_under_uniaxial_stress": {"[1 0 0]": {"HSE06": 59, "DD-r²SCAN": 70, "r²SCAN": 54}}}}, {"charge": -1, "net_spin_μB": 0, "structure_in_HSE06": {"point_group_within_0.1_Å": "-42m", "in_words": "One Sb has 4 O at 2.25 Å and 4 O at 2.41 Å, and lies on a site of Hf, which in the perfect crystal has 8 neighbours at a mean 2.19 Å.", "nearest_atoms_Å": ["Sb 0.00 0.00 0.00", "O 0.00 2.21 -0.37", "O 2.21 0.00 0.37", "O -2.21 0.00 0.37", "O 0.00 -2.21 -0.37", "O 0.00 -1.28 2.04", "O 1.28 0.00 -2.04", "O 0.00 1.28 2.04", "O -1.28 0.00 -2.04"]}, "Bader_charges_and_volumes_in_HSE06": "Sb +2.21 e and 12.9 Å³", "elastic_dipole_eV": {"HSE06": [16.1, 16.1, 17.6, 0.0, 0.0, 0.0], "DD-r²SCAN": [16.8, 16.8, 18.2, 0.0, 0.0, 0.0], "r²SCAN": [16.5, 16.5, 17.8, 0.0, 0.0, 0.0]}, "relaxation_volume_Å3": {"HSE06": 11.4, "DD-r²SCAN": 11.0, "r²SCAN": 11.4}, "relaxation_volume_with_the_Fermi_level_at_the_conduction_band_Å3": {"HSE06": 7.4, "DD-r²SCAN": 7.1, "r²SCAN": 7.5}, "slopes_of_the_formation_energy": {"meV_per_%_of_biaxial_strain": {"(0 0 1)": {"HSE06": -215, "DD-r²SCAN": -225, "r²SCAN": -218}}, "meV_per_%_of_strain_under_uniaxial_stress": {"[1 0 0]": {"HSE06": -102, "DD-r²SCAN": -106, "r²SCAN": -104}}}}], "levels": [{"transition": "(+1/-1)", "above_the_valence_band_eV": {"HSE06": 3.2, "DD-r²SCAN": 4.21, "r²SCAN": 2.48}, "growth_of_its_distance_from_the_valence_band_meV_per_GPa": {"HSE06": 50, "DD-r²SCAN": 51, "r²SCAN": 48}, "growth_of_its_distance_from_the_conduction_band_meV_per_GPa": {"HSE06": -26, "DD-r²SCAN": -26, "r²SCAN": -23}}], "agreement_of_the_methods": "Each of the defect's volumes and slopes has 3 methods. Of the 10 that aren't close to zero, they agree on every sign, and their range is a median 8% of the largest size. They agree on the order of the charges' volumes.", "series_in_HSE06": {"hydrostatic_pressure": {"volume_change_%": [-1.5, 0.0, 1.5], "pressure_GPa": [3.61, 0.0, -3.33], "band_gap_eV": [7.323, 7.238, 7.152], "charge_+1": {"change_in_formation_energy_meV": [-103, 0, 98], "the_same_at_the_conduction_band_meV": [-18, 0, 12], "mean_distance_from_Sb_to_its_8_nearest_O_Å": [2.115, 2.126, 2.137]}, "charge_-1": {"change_in_formation_energy_meV": [247, 0, -246], "mean_distance_from_Sb_to_its_8_nearest_O_Å": [2.313, 2.326, 2.34]}, "(+1/-1)_above_the_valence_band_eV": [3.378, 3.203, 3.031]}, "biaxial_strain_on_(0 0 1)": {"strain_%": [-2.0, -1.0, 0.0, 1.0, 2.0], "stress_GPa": [-9.11, -4.33, 0.0, 3.88, 7.31], "volume_change_per_unit_strain": 1.39, "band_gap_eV": [7.374, 7.32, 7.238, 7.15, 7.062], "rise_of_the_valence_top_beyond_its_mean_slope_meV": [-2, 1, 0, 5, 11], "charge_+1": {"change_in_formation_energy_meV": [-274, -128, 0, 121, 230], "the_same_at_the_conduction_band_meV": [-138, -46, 0, 33, 53], "mean_distance_from_Sb_to_its_8_nearest_O_Å": [2.114, 2.12, 2.126, 2.133, 2.141]}, "charge_-1": {"change_in_formation_energy_meV": [444, 216, 0, -214, -421], "mean_distance_from_Sb_to_its_8_nearest_O_Å": [2.307, 2.317, 2.326, 2.336, 2.346]}, "(+1/-1)_above_the_valence_band_eV": [3.562, 3.375, 3.203, 3.035, 2.878]}, "uniaxial_stress_along_[1 0 0]": {"strain_%": [-1.0, 0.0, 1.0], "stress_GPa": [-4.05, 0.0, 3.74], "volume_change_per_unit_strain": 0.66, "band_gap_eV": [7.277, 7.238, 7.197], "charge_+1": {"change_in_formation_energy_meV": [-60, 0, 58], "the_same_at_the_conduction_band_meV": [-22, 0, 17], "mean_distance_from_Sb_to_its_8_nearest_O_Å": [2.123, 2.126, 2.129]}, "charge_-1": {"change_in_formation_energy_meV": [102, 0, -103], "mean_distance_from_Sb_to_its_8_nearest_O_Å": [2.322, 2.326, 2.331]}, "(+1/-1)_above_the_valence_band_eV": [3.285, 3.203, 3.123]}}, "run_times": ["HSE06 relaxation and search for lower states of the perfect supercell, in the DFT code (180 atoms): 38 s on one H200.", "HSE06 relaxation and search for lower states, in the DFT code, 2 runs (180 atoms): 57 to 65 s each on one H100.", "HSE06 relaxations and searches for lower states under strain of the perfect supercell, in the DFT code, 3 runs (180 atoms): 69 to 143 s each on one H200.", "HSE06 relaxations and searches for lower states under strain, in the DFT code, 2 runs (180 atoms): 268 to 275 s each on one H100.", "DD-r²SCAN relaxation and search for lower states of the perfect supercell, in the DFT code (180 atoms): 55 s on one H200.", "DD-r²SCAN relaxation and search for lower states, in the DFT code, 2 runs (180 atoms): 65 to 86 s each on one H100.", "r²SCAN relaxation and search for lower states of the perfect supercell, in the DFT code (180 atoms): 201 s on 16 vCPUs (AMD EPYC).", "r²SCAN relaxation and search for lower states, in the DFT code, 2 runs (180 atoms): 421 to 432 s each on 16 vCPUs (Intel Xeon)."]}